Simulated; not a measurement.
{"property": "how strain changes a point defect's energies", "host": "β-Ga2O3", "formula": "Ga2O3", "defect": "Ca on a site of Ga paired with Cl on a site of O", "symbol": "Ca_Ga–Cl_O", "method": "Plane-wave PAW DFT, in a supercell of 170 sites with one k-point away from Γ, Gaussian smearing of 0.01 eV and no symmetry, at 0 K and without vibrations, dispersion or spin–orbit coupling. Each charge starts from its own lowest site, structure and spin, which a search of many sites, rebonded shapes and random moves had found in r²SCAN and HSE06, without strain and with an older build. HSE06 relaxed the atoms to 0.005 eV/Å without strain, and to 0.01 at each strain of the series. DD-r²SCAN, r²SCAN and HSEsol each moved the atoms again, without strain. Each method has its own lattice and elastic constants, and its cutoff's middle is 510 eV in HSE06, 570 eV in DD-r²SCAN, 570 eV in r²SCAN and 570 eV in HSEsol. DD-r²SCAN is a dielectric-dependent global hybrid on r²SCAN, whose 26.5% of exact exchange is the inverse of r²SCAN's optical permittivity. G₀W₀ gives only the slope of the host's gap, on r²SCAN's orbitals and lattice and among 4×2×2 k-points, and warned that its gap or screening isn't converged. Each relaxed cell was searched for lower electronic states, with an open shell's net spin held. A strained one starts from the unstrained structure and magnetic order, so another form may come lower under strain. Dipoles come from the stress less the perfect supercell's, averaged over the defect's own symmetry. Charged formation energies have Kumagai and Oba's correction, with r²SCAN's static permittivity and its slope in the strain. Their dipoles take the band edge's own slope, in place of the program's estimated offset.", "known_error": "Against measurements, and as a share of their mean size, HSE06 missed the volumes of 12 dopants in Si, Ge, GaAs and diamond by 20% on average, the pressure shifts of 16 levels in Si, Ge, GaAs and InP by 19%, and the traceless dipoles of 6 defects in Si and diamond by 26%, with every clear sign right. Most of those levels' shifts are largely the band's own. No other host was checked, and so no oxide or nitride.", "definitions": "Strain and stress are positive in tension. The conventional cell's a lies along x and its b in the plane of x and y, and tensors are listed as xx, yy, zz, yz, xz and xy. The elastic dipole is minus the formation energy's slope in the strain, with the atoms' chemical potentials fixed. The relaxation volume is that energy's slope in the pressure, where 1 Å³ is 6.24 meV/GPa. It's the crystal's change of volume at a fixed number of sites. An atom's listed neighbours are only its nearest, and may leave out bonds that are over about a tenth longer. A charged defect's values depend on where its electrons go, and have the Fermi level tied to the valence band's top unless they name the conduction band. Where a strain splits either edge, dipoles and slopes take its mean, while the series takes the highest valence state and the lowest conduction one. Under biaxial strain the crystal is a film on the named plane with a free face, and under uniaxial stress a bar along the named direction with free sides, both by linear elasticity. The values hold only for the printed form and its copies under the host's symmetry. Any form on an unlike site or along an unlike bond wasn't strained, though it can lie close in energy and have slopes of the other sign.", "notes": ["All the methods share a supercell and k-point that needn't have the host's symmetry. Where an unpaired electron has nearly equal orbitals to choose from, that can pick one or turn the dipole.", "r²SCAN has no value for the charge +1, since its spin was shared out differently."], "host_crystal": {"space_group": "C2/m", "a_b_c_Å": {"HSE06": [12.279, 3.042, 5.808], "DD-r²SCAN": [12.163, 3.017, 5.77], "r²SCAN": [12.256, 3.04, 5.809], "HSEsol": [12.166, 3.019, 5.764]}, "β_in_HSE06_degrees": 103.8, "volume_per_atom_Å3": {"HSE06": 10.53, "DD-r²SCAN": 10.28, "r²SCAN": 10.51, "HSEsol": 10.28}, "bulk_modulus_GPa": {"HSE06": 181, "DD-r²SCAN": 197, "r²SCAN": 181, "HSEsol": 190}, "elastic_constants_in_HSE06_GPa": {"C11": 246, "C12": 127, "C13": 135, "C15": -19, "C22": 357, "C23": 81, "C25": 14, "C33": 358, "C35": 8, "C44": 52, "C46": 18, "C55": 76, "C66": 99}, "band_gap_eV": {"HSE06": 4.19, "DD-r²SCAN": 5.74, "r²SCAN": 3.02, "HSEsol": 4.31}, "gap_under_pressure_meV_per_GPa": {"HSE06": 46.3, "DD-r²SCAN": 44.7, "r²SCAN": 45.0, "HSEsol": 44.4, "G₀W₀": 53.8}, "dipole_to_add_per_unit_charge_for_the_conduction_band_in_HSE06_eV": [8.4, 7.8, 9.0, 0.0, -0.6, 0.0]}, "states": [{"charge": 2, "net_spin_μB": 2, "structure_in_HSE06": {"point_group_within_0.04_Å": "1", "in_words": "One Ca lies between the sites, with 3 O at 2.12 to 2.18 Å, 3 O at 2.42 to 2.57 Å, 1 Cl at 2.60 Å and 2 Ga at 2.80 to 2.93 Å. One Cl has 2 Ga at 2.36 Å and 1 Ca at 2.60 Å, and lies 0.35 Å from a site of O, which in the perfect crystal has 3 neighbours at a mean 1.91 Å. A site of Ga, which in the perfect crystal has 4 neighbours at a mean 1.84 Å, is empty, with 1 Cl at 1.64 Å, 2 O at 2.13 to 2.17 Å and 1 O at 2.40 Å from its middle. The host's other largest moves are O by 0.63 Å and O by 0.34 Å. The largest moments, in μB, are 0.77 on O, 0.52 on O and 0.41 on O.", "nearest_atoms_Å": ["Ca 0.54 0.12 1.06", "Cl -0.60 -0.06 -1.28", "O -1.47 -0.06 1.69", "O 1.41 1.93 0.27", "O 1.20 -1.89 0.53", "Ga -0.04 1.60 -2.86", "Ga -0.01 -1.71 -2.86", "O 0.53 1.39 3.12", "O 2.78 -0.05 2.22", "O 0.54 -1.51 3.05", "Ga 1.57 -0.07 3.65", "Ga 3.14 1.47 0.90", "O 3.26 3.00 -0.37"]}, "Bader_charges_and_volumes_in_HSE06": "Ca +1.57 e and 10.4 Å³; Cl -0.66 e and 20.8 Å³; the perfect host's Ga +2.01 e and 7.7 Å³; the perfect host's O -1.34 e and 12.4 Å³", "elastic_dipole_eV": {"HSE06": [20.8, 27.0, 21.1, 0.3, 3.0, 0.1], "DD-r²SCAN": [22.0, 28.4, 23.0, 0.7, 3.3, 0.2], "r²SCAN": [19.5, 26.0, 20.1, 0.2, 2.7, 0.0], "HSEsol": [20.5, 26.7, 21.0, 0.2, 3.0, 0.1]}, "relaxation_volume_Å3": {"HSE06": 20.1, "DD-r²SCAN": 19.7, "r²SCAN": 19.1, "HSEsol": 19.0}, "relaxation_volume_with_the_Fermi_level_at_the_conduction_band_Å3": {"HSE06": 35.0, "DD-r²SCAN": 34.0, "r²SCAN": 33.6, "HSEsol": 33.2}, "slopes_of_the_formation_energy": {"meV_per_%_of_biaxial_strain": {"(0 0 1)": {"HSE06": -353, "DD-r²SCAN": -364, "r²SCAN": -333, "HSEsol": -343}}, "meV_per_%_of_strain_under_uniaxial_stress": {"[1 0 0]": {"HSE06": -71, "DD-r²SCAN": -75, "r²SCAN": -63, "HSEsol": -71}}}}, {"charge": 1, "net_spin_μB": 1, "structure_in_HSE06": {"point_group_within_0.04_Å": "1", "in_words": "One Ca has 5 O at 2.11 to 2.36 Å and 1 Cl at 2.55 Å, and lies 0.36 Å from a site of Ga, which in the perfect crystal has 6 neighbours at a mean 2.00 Å. One Cl has 1 Ga at 2.24 Å, 1 Ga at 2.41 Å and 1 Ca at 2.55 Å, and lies 0.45 Å from a site of O, which in the perfect crystal has 3 neighbours at a mean 1.91 Å. The host's other largest moves are Ga by 0.50 Å, O by 0.34 Å and O by 0.32 Å. The largest moments, in μB, are 0.82 on O.", "nearest_atoms_Å": ["Ca -0.48 0.85 0.83", "Cl 0.46 -0.85 -0.83", "O -2.42 0.79 0.03", "O -0.40 2.60 2.11", "O -0.39 -0.98 2.10", "Ga -0.54 -0.75 -2.83", "O 1.75 0.81 1.34", "O 0.04 2.53 -0.74", "Ga -0.32 -2.45 0.78"]}, "Bader_charges_and_volumes_in_HSE06": "Ca +1.57 e and 10.3 Å³; Cl -0.66 e and 20.0 Å³", "elastic_dipole_eV": {"HSE06": [23.0, 26.9, 30.7, 0.2, 3.2, -0.3], "DD-r²SCAN": [24.6, 29.4, 33.1, 0.3, 3.7, -0.3], "HSEsol": [22.9, 27.4, 31.0, 0.3, 3.3, -0.3]}, "relaxation_volume_Å3": {"HSE06": 23.3, "DD-r²SCAN": 23.1, "HSEsol": 22.3}, "relaxation_volume_with_the_Fermi_level_at_the_conduction_band_Å3": {"HSE06": 30.7, "DD-r²SCAN": 30.2, "HSEsol": 29.4}, "slopes_of_the_formation_energy": {"meV_per_%_of_biaxial_strain": {"(0 0 1)": {"HSE06": -317, "DD-r²SCAN": -338, "HSEsol": -310}}, "meV_per_%_of_strain_under_uniaxial_stress": {"[1 0 0]": {"HSE06": -64, "DD-r²SCAN": -67, "HSEsol": -60}}}}, {"charge": 0, "net_spin_μB": 0, "structure_in_HSE06": {"point_group_within_0.1_Å": "1", "in_words": "One Ca has 5 O at 2.12 to 2.29 Å, 1 Cl at 2.54 Å and 1 Ga at 3.01 Å, and lies 0.25 Å from a site of Ga, which in the perfect crystal has 6 neighbours at a mean 2.00 Å. One Cl has 1 Ga at 2.25 Å, 1 Ga at 2.40 Å and 1 Ca at 2.54 Å, and lies 0.50 Å from a site of O, which in the perfect crystal has 3 neighbours at a mean 1.91 Å. The host's other largest moves are Ga by 0.51 Å and O by 0.32 Å.", "nearest_atoms_Å": ["Ca -0.46 0.90 0.78", "Cl 0.44 -0.90 -0.78", "O -2.48 0.79 0.15", "O -0.43 2.56 2.19", "O 0.14 2.52 -0.60", "Ga -0.59 -0.73 -2.77", "O -0.44 -0.95 2.14", "O 1.73 0.78 1.44", "Ga -0.37 -2.44 0.86", "Ga -0.29 3.89 0.63"]}, "Bader_charges_and_volumes_in_HSE06": "Ca +1.57 e and 10.2 Å³; Cl -0.67 e and 19.9 Å³", "elastic_dipole_eV": {"HSE06": [22.5, 24.9, 27.4, -0.9, 1.4, -0.8], "DD-r²SCAN": [24.0, 27.2, 29.7, -0.8, 1.5, -0.7], "r²SCAN": [22.4, 25.2, 27.5, -0.8, 1.4, -0.7], "HSEsol": [22.6, 25.5, 27.9, -0.8, 1.2, -0.8]}, "relaxation_volume_Å3": {"HSE06": 21.8, "DD-r²SCAN": 21.5, "r²SCAN": 21.8, "HSEsol": 20.9}, "slopes_of_the_formation_energy": {"meV_per_%_of_biaxial_strain": {"(0 0 1)": {"HSE06": -309, "DD-r²SCAN": -327, "r²SCAN": -305, "HSEsol": -304}}, "meV_per_%_of_strain_under_uniaxial_stress": {"[1 0 0]": {"HSE06": -68, "DD-r²SCAN": -70, "r²SCAN": -65, "HSEsol": -66}}}}], "levels": [{"transition": "(+2/+1)", "notes": ["These charges' lowest forms are different centres, on unlike sites, along unlike axes or with their parts exchanged. So this level and its shifts hold only if the defect can move from one to the other."], "above_the_valence_band_eV": {"HSE06": 0.32, "DD-r²SCAN": 1.03, "HSEsol": 0.37}, "growth_of_its_distance_from_the_valence_band_meV_per_GPa": {"HSE06": 20, "DD-r²SCAN": 21, "HSEsol": 21}, "growth_of_its_distance_from_the_conduction_band_meV_per_GPa": {"HSE06": 26, "DD-r²SCAN": 23, "HSEsol": 24}}, {"transition": "(+1/0)", "above_the_valence_band_eV": {"HSE06": 0.49, "DD-r²SCAN": 1.25, "HSEsol": 0.4}, "growth_of_its_distance_from_the_valence_band_meV_per_GPa": {"HSE06": -9, "DD-r²SCAN": -10, "HSEsol": -8}, "growth_of_its_distance_from_the_conduction_band_meV_per_GPa": {"HSE06": 56, "DD-r²SCAN": 54, "HSEsol": 53}}], "agreement_of_the_methods": "Each of the defect's volumes and slopes has 3 to 4 methods. Of the 15 that aren't close to zero, they agree on every sign, and their range is a median 7% of the largest size. They agree on the order of the charges' volumes.", "series_in_HSE06": {"hydrostatic_pressure": {"volume_change_%": [-1.5, 0.0, 1.5], "pressure_GPa": [2.8, 0.0, -2.63], "band_gap_eV": [4.316, 4.19, 4.065], "charge_+2": {"change_in_formation_energy_meV": [336, 0, -340], "the_same_at_the_conduction_band_meV": [588, 0, -590], "mean_distance_from_Ca_to_its_3_nearest_O_Å": [2.143, 2.151, 2.16], "mean_distance_from_Cl_to_its_2_nearest_Ga_Å": [2.352, 2.363, 2.374]}, "charge_+1": {"change_in_formation_energy_meV": [396, 0, -390], "the_same_at_the_conduction_band_meV": [521, 0, -515], "mean_distance_from_Ca_to_its_5_nearest_O_Å": [2.218, 2.229, 2.24], "mean_distance_from_Cl_to_its_2_nearest_Ga_Å": [2.313, 2.324, 2.335]}, "charge_0": {"change_in_formation_energy_meV": [372, 0, -365], "mean_distance_from_Ca_to_its_5_nearest_O_Å": [2.209, 2.22, 2.231], "mean_distance_from_Cl_to_its_2_nearest_Ga_Å": [2.311, 2.321, 2.332]}, "(+2/+1)_between_different_centres_above_the_valence_band_eV": [0.38, 0.321, 0.27], "(+1/0)_above_the_valence_band_eV": [0.467, 0.49, 0.515]}, "biaxial_strain_on_(0 0 1)": {"strain_%": [-2.0, -1.0, 0.0, 1.0, 2.0], "stress_GPa": [-7.17, -3.62, 0.0, 3.62, 7.17], "volume_change_per_unit_strain": 1.39, "band_gap_eV": [4.386, 4.293, 4.19, 4.038, 3.861], "rise_of_the_valence_top_beyond_its_mean_slope_meV": [-2, -1, 0, 41, 98], "charge_+2": {"change_in_formation_energy_meV": [652, 337, 0, -278, -547], "the_same_at_the_conduction_band_meV": [1043, 543, 0, -582, -1205], "mean_distance_from_Ca_to_its_3_nearest_O_Å": [2.131, 2.14, 2.151, 2.164, 2.178], "mean_distance_from_Cl_to_its_2_nearest_Ga_Å": [2.357, 2.359, 2.363, 2.368, 2.375]}, "charge_+1": {"change_in_formation_energy_meV": [624, 313, 0, -274, -534], "the_same_at_the_conduction_band_meV": [820, 416, 0, -426, -864], "mean_distance_from_Ca_to_its_5_nearest_O_Å": [2.212, 2.219, 2.229, 2.239, 2.252], "mean_distance_from_Cl_to_its_2_nearest_Ga_Å": [2.322, 2.323, 2.324, 2.325, 2.325]}, "charge_0": {"change_in_formation_energy_meV": [613, 308, 0, -310, -622], "mean_distance_from_Ca_to_its_5_nearest_O_Å": [2.201, 2.209, 2.22, 2.232, 2.245], "mean_distance_from_Cl_to_its_2_nearest_Ga_Å": [2.323, 2.322, 2.321, 2.321, 2.321]}, "(+2/+1)_between_different_centres_above_the_valence_band_eV": [0.293, 0.297, 0.321, 0.325, 0.334], "(+1/0)_above_the_valence_band_eV": [0.479, 0.486, 0.49, 0.454, 0.403]}, "uniaxial_stress_along_[1 0 0]": {"strain_%": [-1.0, 0.0, 1.0], "stress_GPa": [-1.6, 0.0, 1.59], "volume_change_per_unit_strain": 0.39, "band_gap_eV": [4.221, 4.19, 4.157], "charge_+2": {"change_in_formation_energy_meV": [66, 0, -66], "the_same_at_the_conduction_band_meV": [128, 0, -133], "mean_distance_from_Ca_to_its_3_nearest_O_Å": [2.149, 2.151, 2.154], "mean_distance_from_Cl_to_its_2_nearest_Ga_Å": [2.368, 2.363, 2.359]}, "charge_+1": {"change_in_formation_energy_meV": [62, 0, -61], "the_same_at_the_conduction_band_meV": [92, 0, -94], "mean_distance_from_Ca_to_its_5_nearest_O_Å": [2.227, 2.229, 2.231], "mean_distance_from_Cl_to_its_2_nearest_Ga_Å": [2.325, 2.324, 2.323]}, "charge_0": {"change_in_formation_energy_meV": [67, 0, -69], "mean_distance_from_Ca_to_its_5_nearest_O_Å": [2.217, 2.22, 2.223], "mean_distance_from_Cl_to_its_2_nearest_Ga_Å": [2.323, 2.321, 2.32]}, "(+2/+1)_between_different_centres_above_the_valence_band_eV": [0.316, 0.321, 0.326], "(+1/0)_above_the_valence_band_eV": [0.496, 0.49, 0.483]}}, "run_times": ["HSE06 relaxation and search for lower states of the perfect supercell, in the DFT code (170 atoms): 29 s on one H200.", "HSE06 relaxation and search for lower states, in the DFT code, 3 runs (170 atoms): 31 to 50 s each on one H100.", "HSE06 relaxations and searches for lower states under strain of the perfect supercell, in the DFT code, 2 runs (170 atoms): 53 to 57 s each on one H200.", "HSE06 relaxations and searches for lower states under strain of the perfect supercell, in the DFT code (170 atoms): 91 s on one H100.", "HSE06 relaxations and searches for lower states under strain, in the DFT code, 3 runs (170 atoms): 202 to 260 s each on one H100.", "DD-r²SCAN relaxation and search for lower states of the perfect supercell, in the DFT code (170 atoms): 42 s on one H200.", "DD-r²SCAN relaxation and search for lower states, in the DFT code, 3 runs (170 atoms): 50 to 70 s each on one H100.", "r²SCAN relaxation and search for lower states of the perfect supercell, in the DFT code (170 atoms): 139 s on 8 vCPUs (AMD EPYC).", "r²SCAN relaxation and search for lower states, in the DFT code, 3 runs (170 atoms): 201 to 728 s each on 8 vCPUs (AMD EPYC 9755).", "HSEsol relaxation and search for lower states of the perfect supercell, in the DFT code (170 atoms): 41 s on one H100.", "HSEsol relaxation and search for lower states, in the DFT code, 3 runs (170 atoms): 54 to 86 s each on one H100."]}